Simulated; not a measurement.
{"material": "P-3m1 GeSb₄Te₇(0001) on I4/mmm Bi₂O₂Se(103)", "family": "junctions of semiconductors and insulators", "design": {"substrate": "Bi2O2Se", "film": "GeSb4Te7", "fit": 1}, "method": "Our DFT code. r²SCAN+rVV10 with PAW at 480 eV and a dipole correction, on two stoichiometric slabs that meet at one interface, in vacuum. A metal's slab is about 12 Å thick, and another's about 18 to 22 Å, or less in the densest crystals. The learned potential PET-MAD, with D3, thins the strained film, relaxes each slab's far face, and searches the placings of a few stored endings. It moves a magnetic metal, and some other magnets, only as a whole, and those thin as a usual metal does. For up to three pairs of endings, DFT then relaxes up to 6 Å on each side of the interface, with the rest of the film rigid, and the same atoms of each slab alone. The values are those of the pair with the highest work of separation less the cost of its two cuts, which is the potential's less what the bare slabs gain in DFT. Band edges are the unstrained bulk crystals' in HSE06, plus spin–orbit shifts from r²SCAN in VASP where an element is as heavy as Cu (in a magnet, only with Se, Br, Te or I). They are lined up by the atoms' potentials in each slab's middle, and followed to the interface along any field there. Where a metal's carriers enter r²SCAN's own bands, they are read just behind the relaxed atoms. The crystals were relaxed once beforehand in VASP's r²SCAN+rVV10, and PET-MAD ranked their faces.", "check_against_measurements": {"summary": "The valence offsets were compared with published measurements on 103 pairs, whatever face was measured, and the conduction offsets on 40, many of them derived from measured gaps. They were 0.91 and 0.93 eV off (root mean square). Half of the valence offsets were within 0.38 eV, but 19 missed by over 1 eV, and the worst by 3.9 eV. Sorted afterwards, those with a face that is said to be made neutral by a partly filled plane, or with a warning of a field, did no better than predicting no change, and those with a gap of over 6 eV were about 1.2 eV off. The work and the dipole are unchecked. About a fifth of the library was added after this comparison: most of its magnets, ordered alloys and semimetals, every crystal of over 24 atoms, and those with Pr, Nd or a noble gas.", "properties": {"valence offset": {"bar": "missed, with a mean error in a change of 0.92 eV, against a bar of 0.35 and 1.76 for predicting no change", "least_change_taken_as_resolved": "0.95 eV"}, "conduction offset": {"bar": "missed, with a mean error in a change of 0.70 eV, against a bar of 0.35 and 1.42 for predicting no change", "least_change_taken_as_resolved": "0.95 eV"}}}, "known_limit": "Our DFT code often warns that a k-mesh, which is shifted off Γ, lacks the crystal's symmetry. For 107 bulk crystals with that warning, the HSE06 gaps were within 0.1 eV of VASP's. Its effect on the slabs is untested.", "no_result": "The band edges of bulk GeSb₄Te₇ couldn't be calculated, so no DFT was run on the interface. The electrons did not reach self-consistency.", "run_times": ["structure search with the learned potential PET-MAD and D3 (192 atoms): 449 s on 16 vCPUs (AMD EPYC).", "r²SCAN+rVV10 potentials and edges of a bulk crystal in our DFT code, 2 runs (5 to 12 atoms): 5 to 17 s each on 16 vCPUs (AMD EPYC).", "HSE06 band edges of a bulk crystal in our DFT code, 2 runs (5 to 12 atoms): 6 to 36 s each on 16 vCPUs (AMD EPYC)."]}